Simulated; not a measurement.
{"formula": "NbSe3", "space_group": "P2_1/m", "property": "Bader charges", "method": {"name": "r²SCAN+rVV10, with Bader's analysis of the density", "program": "our DFT code", "known_error": "In our tests on over 100 crystals, our DFT code's and VASP's mean charges of an element differed by 0.01 e in the median, and by about 0.3 e at most, in perchlorates, where our DFT code's match a calculation with all the electrons."}, "notes": ["Sites are numbered by element in the order of the structure's list, and are given only where an element's atoms differ by 0.05 e or more.", "A Bader charge is not an oxidation state: in a salt it's usually smaller, and in an alloy it also counts how the atoms share the space.", "Our own script averages the atoms' charges, and gives any maximum of the density on a bond between two like atoms of a non-metal or metalloid to those atoms.", "Electrons between the atoms, as in an electride, count as an atom's unless the density has a maximum there.", "The remaining notes are on the crystal's structure and ground state.", "A crystal with this formula and space group has been made, but this one began from another, predicted structure, and needn't have the same arrangement of atoms."], "values": {"mean_charges_e": {"Nb": 1.68, "Se": -0.56}, "charges_of_unlike_sites_e": {"Se1": -0.76, "Se2": -0.6, "Se3": -0.56, "Se4": -0.31, "Se5": -0.67, "Se6": -0.46}, "mean_basin_volumes_Å3": {"Nb": 12.8, "Se": 24.9}}, "structure": {"cell": {"a": 9.907, "b": 3.505, "c": 10.504, "beta": 106.47}, "sites": [["Nb", "2e", 0.0481, 0.25, 0.329], ["Nb", "2e", 0.3745, 0.25, 0.8067], ["Se", "2e", 0.1198, 0.25, 0.6011], ["Se", "2e", 0.4248, 0.25, 0.0845], ["Se", "2e", 0.5785, 0.25, 0.3633], ["Se", "2e", 0.7418, 0.25, 0.6168], ["Se", "2e", 0.7994, 0.25, 0.1312], ["Se", "2e", 0.9181, 0.25, 0.8447]], "relaxed_in": "r²SCAN+rVV10", "starting_structure": "a guess, made by putting other elements into another crystal's structure, and relaxing or resizing it with learned potentials"}, "ground_state": {"method": "r²SCAN+rVV10", "program": "our DFT code", "energy_above_hull_meV_per_atom": 0, "magnetic_order": "none"}, "run_times": {"this_property": ["Our DFT code, r²SCAN+rVV10 single point with Bader charges (16 atoms, 264 k-points): 29 s on 16 vCPUs (AMD EPYC)."]}}